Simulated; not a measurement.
{"subject": "Diffusion of C as an interstitial along the Σ3 (112)[1-10] symmetric tilt boundary of RuAl (CsCl type)", "series": ["Interstitials diffusing along the Σ3 (112)[1-10] symmetric tilt boundary of RuAl (CsCl type), in which the moving element changes", "Diffusion of C as an interstitial along grain boundaries of RuAl (CsCl type), in which the boundary changes"], "method": "Plane-wave PAW r²SCAN, at a cutoff of 450 eV, with no spin–orbit coupling, zero-point energy, tunnelling or entropy. The periodic cell has 176 sites and one defect, 9.9 Å from its images. Its size is fixed, as are the atoms at its second boundary, 13.5 Å away. The perfect crystal's cell has 128 sites, and meshes that are about as dense. A learned potential proposed the defect's forms and the hops between them, some of several atoms at once, within about 4.5 Å of the boundary. An optimiser of ours then relaxed on r²SCAN's forces the forms that might be lowest, and the forms and saddles of the lowest routes, aiming at 0.03 eV/Å, on 4 k-points and with a Gaussian smearing of 0.25 eV. Those runs had no spin. Hops in which atoms pass from site to site in a ring round the cell, or that take an antisite about half its width from the rest of the defect, were left out. Each relaxed hop was traced from end to end, in steps that move no atom by more than about 1 Å, so a short one may have no points but its ends and its top. No frequencies were calculated. Each energy is a single point on 24 k-points, with a search for lower electronic states, extrapolated from a smearing of 0.15 eV. There the program solves a few k-points and interpolates to the rest, and the search's trials take a coarser mesh. The other methods are such single points on r²SCAN's deciding structures, on 24 k-points, scaled to their own volume of RuAl: PBEsol (390 eV, lengths × 0.9975) and RPBE (390 eV, lengths × 1.0131). Lengths, charges and moments are r²SCAN's. A route is a chain of hops that carries C on without end, at least partly along the named direction, and its migration barrier is its highest point over that defect's lowest form. Each migration barrier counts from the lowest state in its own cell, so where the boundary binds the mover it can have a higher one than the crystal and still carry more.", "known_errors": "In random cases without a gap, a second search, twice as hard and on another potential, changed the easiest direction's value by 0.03 eV on average (2% of the mean value), and by over 0.1 eV in 4 of 32, and the other direction's by 0.02 eV on average (1% of the mean value), and by over 0.1 eV in 3 of 32. In tests, mostly of metals' grain boundaries, a new search in a cell of about twice the area changed the easiest direction's value by 0.15 eV on average (8% of the mean value), and by over 0.1 eV in 7 of 12, and the other direction's by 0.13 eV on average (6% of the mean value), and by over 0.1 eV in 3 of 11. One ordered boundary or interface at 0 K isn't a real one, which is more disordered and has many routes.", "lab_check": "Too few measurements could be compared to pass or fail our migration barriers in conducting compounds. The mean error of r²SCAN was 1.56 eV for 3 loosely measured activation energies of guests in films of TiN (205% of their size, with all of ours too high). Such measurements disagree widely, and a film may have open gaps between its grains.", "clean_boundary": {"method": "r²SCAN", "crystal": "CsCl type", "sigma": 3, "disorientation_deg": 60.0, "energy_J_m2": 0.633, "excess_volume_A": 0.14, "work_of_separation_J_m2": 4.86, "roomiest_hole_radius_A": 1.87, "roomiest_hole_radius_in_the_bulk_A": 1.67, "repeat_in_coincidence_cells": 1, "found_by": "A search of 1,492 trials on interatomic potentials, ranked by the learned PET-MAD, varied the grains' slide, the boundary's number of atoms and its repeat, at the crystal's composition. r²SCAN relaxed the lowest candidates, and this is the lowest of those that ended soundly, or the simplest that ties with it."}, "in_the_perfect_crystal": [{"defect": "C as an interstitial", "searched": {"PET-MAD": {"starts": 23, "forms": 2, "paths": 15}, "r²SCAN": {"forms": 2, "paths": 1}}, "forms": [{"form": "A", "C": {"neighbours_A": {"Al": [1.93, 1.93], "Ru": [2.02, 2.02, 2.02, 2.02]}, "next_atom_beyond_those_A": 3.36, "Voronoi_volume_A3": 7.9, "Bader_charge_e": -1.61}, "over_the_lowest_form_eV": {"r²SCAN": 0.0}}, {"form": "B", "C": {"neighbours_A": {"Ru": [1.78, 1.78], "Al": [2.2, 2.2, 2.2, 2.2]}, "next_atom_beyond_those_A": 3.33, "Voronoi_volume_A3": 8.6, "Bader_charge_e": -1.56}, "over_the_lowest_form_eV": {"r²SCAN": 1.31}}], "main_hops": [{"hop": 1, "between_forms": ["B", "A"], "atoms_that_move_A": [["C", 1.49]], "C_at_the_top": {"neighbours_A": {"Ru": [1.81, 1.81], "Al": [2.04, 2.04]}, "next_atom_beyond_those_A": 2.54, "Voronoi_volume_A3": 8.9, "Bader_charge_e": -1.43}, "top_over_its_two_ends_eV": {"r²SCAN": [0.4, 1.72]}, "top_over_the_lowest_form_eV": {"r²SCAN": 1.72}}], "lowest_route_in_any_direction": {"hops_in_a_repeat": 2, "repeat_A": 2.98, "highest_hop": 1, "migration_barrier_eV": {"r²SCAN": 1.72, "PBEsol": 1.73, "RPBE": 1.55}}}], "at_the_boundary": [{"defect": "C as an interstitial", "searched": {"PET-MAD": {"starts": 80, "forms": 16, "paths": 160}, "r²SCAN": {"forms": 5, "paths": 5}}, "forms": [{"form": "A", "C": {"height_A": 0.0, "neighbours_A": {"Ru": [1.95, 1.95, 2.04, 2.04], "Al": [2.02, 2.02]}, "next_atom_beyond_those_A": 3.16, "Voronoi_volume_A3": 8.1, "Bader_charge_e": -1.52, "moment_muB": 0.0}, "over_the_lowest_form_eV": {"r²SCAN": 0.0}}, {"form": "B", "C": {"height_A": 1.26, "neighbours_A": {"Al": [1.95, 1.96], "Ru": [2.01, 2.01, 2.02, 2.03]}, "next_atom_beyond_those_A": 3.34, "Voronoi_volume_A3": 8.0, "Bader_charge_e": -1.61, "moment_muB": 0.0}, "over_the_lowest_form_eV": {"r²SCAN": 1.34}}, {"form": "C", "C": {"height_A": 0.0, "neighbours_A": {"Al": [1.99, 2.03, 2.03], "Ru": [2.04, 2.04, 2.16]}, "next_atom_beyond_those_A": 2.86, "Voronoi_volume_A3": 8.6, "Bader_charge_e": -1.82, "moment_muB": 0.0}, "over_the_lowest_form_eV": {"r²SCAN": 1.7}}, {"form": "D", "C": {"height_A": 1.86, "neighbours_A": {"Al": [1.93, 1.93], "Ru": [1.98, 2.03, 2.04, 2.08]}, "next_atom_beyond_those_A": 3.33, "Voronoi_volume_A3": 8.0, "Bader_charge_e": -1.64, "moment_muB": -0.0}, "over_the_lowest_form_eV": {"r²SCAN": 1.71}}, {"form": "E", "C": {"height_A": 1.13, "neighbours_A": {"Ru": [1.79, 1.82], "Al": [2.14, 2.22, 2.22, 2.22]}, "next_atom_beyond_those_A": 3.27, "Voronoi_volume_A3": 8.8, "Bader_charge_e": -1.66, "moment_muB": 0.0}, "over_the_lowest_form_eV": {"r²SCAN": 2.34}}], "main_hops": [{"hop": 1, "between_forms": ["A", "B"], "atoms_that_move_A": [["C", 2.81]], "C_at_the_top": {"height_A": 0.63, "neighbours_A": {"Ru": [1.85, 1.9, 2.08], "Al": [2.01, 2.24]}, "next_atom_beyond_those_A": 2.7, "Voronoi_volume_A3": 9.3, "Bader_charge_e": -1.27, "moment_muB": -0.0}, "top_over_its_two_ends_eV": {"r²SCAN": [2.22, 0.89]}, "top_over_the_lowest_form_eV": {"r²SCAN": 2.22}}, {"hop": 2, "between_forms": ["C", "B"], "atoms_that_move_A": [["C", 2.46]], "C_at_the_top": {"height_A": 0.63, "neighbours_A": {"Ru": [1.81, 2.05, 2.07], "Al": [1.92, 2.26]}, "next_atom_beyond_those_A": 2.59, "Voronoi_volume_A3": 9.3, "Bader_charge_e": -1.33, "moment_muB": 0.0}, "top_over_its_two_ends_eV": {"r²SCAN": [0.66, 1.03]}, "top_over_the_lowest_form_eV": {"r²SCAN": 2.37}}, {"hop": 3, "between_forms": ["D", "E"], "atoms_that_move_A": [["C", 1.51]], "C_at_the_top": {"height_A": 1.24, "neighbours_A": {"Ru": [1.82, 1.9], "Al": [2.01, 2.08]}, "next_atom_beyond_those_A": 2.42, "Voronoi_volume_A3": 9.1, "Bader_charge_e": -1.49, "moment_muB": 0.0}, "top_over_its_two_ends_eV": {"r²SCAN": [1.04, 0.4]}, "top_over_the_lowest_form_eV": {"r²SCAN": 2.75}}, {"hop": 4, "between_forms": ["E", "C"], "atoms_that_move_A": [["C", 2.14]], "C_at_the_top": {"height_A": 1.02, "neighbours_A": {"Ru": [1.83, 1.84], "Al": [1.99, 2.03]}, "next_atom_beyond_those_A": 2.6, "Voronoi_volume_A3": 9.2, "Bader_charge_e": -1.51, "moment_muB": 0.0}, "top_over_its_two_ends_eV": {"r²SCAN": [0.49, 1.13]}, "top_over_the_lowest_form_eV": {"r²SCAN": 2.83}}, {"hop": 5, "between_forms": ["A", "D"], "atoms_that_move_A": [["C", 2.16]], "C_at_the_top": {"height_A": 0.95, "neighbours_A": {"Ru": [1.8, 1.87], "Al": [2.0, 2.1]}, "next_atom_beyond_those_A": 2.57, "Voronoi_volume_A3": 9.5, "Bader_charge_e": -1.34, "moment_muB": -0.0}, "top_over_its_two_ends_eV": {"r²SCAN": [2.83, 1.12]}, "top_over_the_lowest_form_eV": {"r²SCAN": 2.83}}], "lowest_route_along_[1-10]": {"hops_in_a_repeat": 2, "repeat_A": {"[1-10]": 4.22, "[11-1]": 0.0}, "highest_hop": 1, "migration_barrier_eV": {"r²SCAN": 2.22, "PBEsol": 2.18, "RPBE": 2.02}}, "lowest_route_along_[11-1]": {"hops_in_a_repeat": 5, "repeat_A": {"[1-10]": 0.0, "[11-1]": 5.17}, "highest_hop": 5, "migration_barrier_eV": {"r²SCAN": 2.83, "PBEsol": 2.78, "RPBE": 2.56}}}], "result": {"in the perfect crystal": {"migration_barrier_eV": {"r²SCAN": 1.72, "PBEsol": 1.73, "RPBE": 1.55}}, "along [1-10]": {"migration_barrier_eV": {"r²SCAN": 2.22, "PBEsol": 2.18, "RPBE": 2.02}}, "along [11-1]": {"migration_barrier_eV": {"r²SCAN": 2.83, "PBEsol": 2.78, "RPBE": 2.56}}, "segregation_energy_eV_negative_if_bound": {"r²SCAN": -1.39, "PBEsol": -1.39, "RPBE": -1.31}, "easiest_top_over_the_lowest_state_in_the_perfect_crystal_eV": {"r²SCAN": 0.83, "PBEsol": 0.78, "RPBE": 0.7}, "easiest_direction_less_the_perfect_crystal_eV": {"r²SCAN": 0.5, "PBEsol": 0.45, "RPBE": 0.47}, "agreement": "The methods agree on the sign. In r²SCAN, PBEsol and RPBE the migration barrier is higher along the boundary. They span 0.05 eV, or 10% of the largest.", "with_the_segregation_energy_counted": {"about": "That difference plus the segregation energy is the change in the activation energy of the flux that this defect carries, while it's dilute and in equilibrium with the perfect crystal. A strongly bound one soon fills its sites, and then gains less. Another defect may carry more.", "easiest_direction_less_the_perfect_crystal_eV": {"r²SCAN": -0.88, "PBEsol": -0.94, "RPBE": -0.85}, "agreement": "The methods agree on the sign. In r²SCAN, PBEsol and RPBE that flux has a lower activation energy along the boundary. They span 0.09 eV, or 10% of the largest."}, "log10_rates": {"about": "The common logarithm of (kT/h) exp(−E/kT), per second, with that migration barrier as E. The prefactor is assumed, and entropies and correlation are left out, so it may be off by a few powers of ten. It's for a defect that is already there.", "at_100_C": {"easiest direction": {"r²SCAN": -17.1, "PBEsol": -16.6, "RPBE": -14.4, "spread": 2.7}, "perfect crystal": {"r²SCAN": -10.3, "PBEsol": -10.5, "RPBE": -8.0, "spread": 2.5}}, "at_400_C": {"easiest direction": {"r²SCAN": -3.5, "PBEsol": -3.2, "RPBE": -2.0, "spread": 1.5}, "perfect crystal": {"r²SCAN": 0.3, "PBEsol": 0.2, "RPBE": 1.5, "spread": 1.3}}}}, "structures": {"of": "C as an interstitial, at the boundary, relaxed in r²SCAN", "cell_A": [[8.4373, 5.1668, 0.0], [-8.4373, 5.1668, 0.0], [0.0, 0.0, 27.0687]], "boundary_at_z_A": 13.53, "symbols": "Al Ru Ru Al Al Ru Al Ru Ru Al Al Ru Al Ru Ru Al Al Ru Al Ru Ru Al Al Ru Ru Al Ru Al Al Ru Ru Al Al Ru Ru Al Al Ru Al Ru Al Ru Al Ru Ru Al Ru Al Ru Al Al Ru Ru Al Al Ru Ru Al Al Ru Al Ru Ru Al Ru Al Al Ru Ru Al Al Ru Ru Al Al Ru Al Ru Al Ru Al Ru Ru Al Ru Al Ru Al Al Ru Ru Al Al Ru Ru Al Al Ru Al Ru Ru Al Ru Al Al Ru Ru Al Al Ru Ru Al Al Ru Al Ru Al Ru Al Ru Ru Al Ru Al Ru Al Al Ru Ru Al Al Ru Ru Al Al Ru Al Ru Ru Al Ru Al Al Ru Ru Al Al Ru Ru Al Al Ru Al Ru Al Ru Al Ru Ru Al Ru Al Ru Al Al Ru Ru Al Al Ru Ru Al Al Ru Al Ru C", "lowest_form_A": [[-3.16, 6.12, 0.0], [-3.16, 8.68, 0.0], [-1.06, 10.3, 1.26], [-1.06, 7.74, 1.36], [-1.06, 7.74, 25.71], [-1.06, 10.3, 25.81], [1.06, 0.95, 0.0], [1.06, 3.52, 0.0], [3.16, 5.14, 1.26], [3.16, 2.57, 1.36], [3.16, 2.57, 25.71], [3.16, 5.14, 25.81], [1.06, 6.12, 0.0], [1.06, 8.68, 0.0], [3.16, 10.3, 1.26], [3.16, 7.74, 1.36], [3.16, 7.74, 25.71], [3.16, 10.3, 25.81], [5.27, 6.12, 0.0], [5.27, 8.68, 0.0], [7.38, 10.3, 1.26], [7.38, 7.74, 1.36], [7.38, 7.74, 25.71], [7.38, 10.3, 25.81], [-3.17, 6.85, 2.45], [-3.17, 9.43, 2.51], [-1.06, 8.62, 3.73], [-1.06, 6.04, 3.74], [-3.16, 7.74, 4.91], [-3.17, 10.33, 4.92], [-1.05, 6.91, 6.16], [-1.06, 9.49, 6.15], [-3.16, 6.02, 7.35], [-3.16, 8.6, 7.35], [-1.06, 5.18, 8.59], [-1.05, 7.77, 8.6], [-3.15, 9.47, 9.77], [-3.16, 6.89, 9.78], [-1.06, 6.08, 11.01], [-1.06, 8.66, 11.06], [-3.16, 7.75, 12.16], [-3.18, 5.2, 12.27], [-1.03, 9.36, 13.53], [-1.06, 6.82, 13.53], [-3.19, 5.2, 14.8], [-3.16, 7.76, 14.9], [-1.06, 8.66, 16.01], [-1.06, 6.08, 16.06], [-3.16, 6.89, 17.29], [-3.15, 9.47, 17.3], [-1.05, 7.77, 18.47], [-1.06, 5.18, 18.48], [-3.16, 8.6, 19.72], [-3.16, 6.02, 19.72], [-1.06, 9.49, 20.92], [-1.05, 6.91, 20.91], [-3.17, 10.33, 22.15], [-3.16, 7.74, 22.16], [-1.06, 6.04, 23.33], [-1.06, 8.62, 23.34], [-3.16, 9.43, 24.56], [-3.17, 6.84, 24.62], [1.05, 1.68, 2.45], [1.05, 4.27, 2.51], [3.16, 3.45, 3.73], [3.16, 0.88, 3.74], [1.05, 2.57, 4.91], [1.05, 5.16, 4.92], [3.16, 1.74, 6.16], [3.16, 4.33, 6.16], [1.05, 0.85, 7.34], [1.06, 3.43, 7.35], [3.17, 0.01, 8.57], [3.17, 2.61, 8.6], [1.06, 4.31, 9.76], [1.06, 1.72, 9.75], [3.18, 0.91, 10.97], [3.19, 3.5, 11.06], [1.06, 2.73, 12.02], [1.06, 0.0, 12.16], [3.18, 4.24, 13.53], [3.08, 1.62, 13.53], [1.05, 0.0, 14.91], [1.06, 2.73, 15.04], [3.19, 3.5, 16.0], [3.18, 0.91, 16.1], [1.06, 1.72, 17.31], [1.06, 4.32, 17.31], [3.17, 2.61, 18.47], [3.17, 0.01, 18.5], [1.05, 3.44, 19.72], [1.06, 0.85, 19.73], [3.16, 4.33, 20.91], [3.16, 1.74, 20.91], [1.05, 5.16, 22.15], [1.05, 2.57, 22.16], [3.16, 0.88, 23.33], [3.16, 3.45, 23.34], [1.05, 4.27, 24.56], [1.05, 1.68, 24.62], [1.05, 6.84, 2.45], [1.05, 9.43, 2.51], [3.16, 8.62, 3.73], [3.16, 6.04, 3.74], [1.05, 7.74, 4.9], [1.05, 10.33, 4.92], [3.16, 6.91, 6.16], [3.16, 9.49, 6.15], [1.05, 6.01, 7.36], [1.05, 8.59, 7.34], [3.17, 5.18, 8.59], [3.16, 7.77, 8.6], [1.06, 9.46, 9.72], [1.06, 6.89, 9.78], [3.17, 6.08, 11.01], [3.17, 8.66, 11.06], [1.06, 7.76, 12.18], [1.06, 5.22, 12.27], [3.14, 9.36, 13.53], [3.17, 6.82, 13.53], [1.05, 5.23, 14.8], [1.06, 7.76, 14.89], [3.17, 8.66, 16.01], [3.17, 6.08, 16.06], [1.06, 6.89, 17.28], [1.06, 9.46, 17.35], [3.16, 7.77, 18.47], [3.17, 5.18, 18.48], [1.05, 8.6, 19.73], [1.06, 6.02, 19.71], [3.16, 9.49, 20.92], [3.16, 6.91, 20.91], [1.05, 10.33, 22.15], [1.05, 7.74, 22.16], [3.16, 6.04, 23.33], [3.16, 8.62, 23.34], [1.05, 9.43, 24.56], [1.05, 6.84, 24.62], [5.27, 6.85, 2.45], [5.27, 9.43, 2.51], [7.38, 8.62, 3.73], [7.38, 6.04, 3.74], [5.27, 7.74, 4.91], [5.27, 10.33, 4.92], [7.38, 6.91, 6.16], [7.38, 9.49, 6.16], [5.27, 6.02, 7.35], [5.27, 8.6, 7.35], [7.38, 5.18, 8.57], [7.38, 7.77, 8.6], [5.26, 9.47, 9.77], [5.27, 6.89, 9.78], [7.36, 6.08, 10.97], [7.36, 8.67, 11.06], [5.27, 7.75, 12.16], [5.3, 5.2, 12.27], [7.37, 9.4, 13.53], [7.47, 6.79, 13.53], [5.3, 5.2, 14.8], [5.27, 7.76, 14.9], [7.36, 8.67, 16.01], [7.36, 6.08, 16.1], [5.27, 6.89, 17.29], [5.26, 9.47, 17.3], [7.38, 7.77, 18.47], [7.38, 5.18, 18.5], [5.27, 8.6, 19.72], [5.27, 6.02, 19.72], [7.38, 9.49, 20.91], [7.38, 6.91, 20.91], [5.27, 10.33, 22.15], [5.27, 7.74, 22.16], [7.38, 6.04, 23.33], [7.38, 8.62, 23.34], [5.27, 9.43, 24.56], [5.27, 6.84, 24.62], [1.06, 1.39, 13.53]], "top_of_the_easiest_route_A": [[-3.16, 6.12, 0.0], [-3.16, 8.68, 0.0], [-1.06, 10.3, 1.26], [-1.06, 7.74, 1.36], [-1.06, 7.74, 25.71], [-1.06, 10.3, 25.81], [1.06, 0.95, 0.0], [1.06, 3.52, 0.0], [3.16, 5.14, 1.26], [3.16, 2.57, 1.36], [3.16, 2.57, 25.71], [3.16, 5.14, 25.81], [1.06, 6.12, 0.0], [1.06, 8.68, 0.0], [3.16, 10.3, 1.26], [3.16, 7.74, 1.36], [3.16, 7.74, 25.71], [3.16, 10.3, 25.81], [5.27, 6.12, 0.0], [5.27, 8.68, 0.0], [7.38, 10.3, 1.26], [7.38, 7.74, 1.36], [7.38, 7.74, 25.71], [7.38, 10.3, 25.81], [-3.17, 6.85, 2.45], [-3.17, 9.44, 2.51], [-1.07, 8.63, 3.73], [-1.07, 6.05, 3.74], [-3.18, 7.75, 4.92], [-3.19, 10.34, 4.92], [-1.08, 6.91, 6.15], [-1.09, 9.5, 6.15], [-3.18, 6.04, 7.35], [-3.2, 8.62, 7.36], [-1.09, 5.19, 8.59], [-1.08, 7.78, 8.58], [-3.2, 9.5, 9.78], [-3.18, 6.92, 9.78], [-1.07, 6.08, 11.01], [-1.06, 8.64, 11.05], [-3.15, 7.8, 12.17], [-3.14, 5.23, 12.25], [-1.09, 9.38, 13.62], [-1.04, 6.83, 13.54], [-3.07, 5.21, 14.86], [-3.08, 7.77, 14.96], [-0.99, 8.65, 16.02], [-0.99, 6.07, 16.08], [-3.12, 6.88, 17.31], [-3.13, 9.45, 17.29], [-1.02, 7.76, 18.48], [-1.02, 5.16, 18.48], [-3.14, 8.59, 19.72], [-3.13, 6.0, 19.72], [-1.03, 9.48, 20.9], [-1.03, 6.9, 20.91], [-3.15, 10.32, 22.15], [-3.15, 7.73, 22.16], [-1.04, 6.04, 23.33], [-1.04, 8.62, 23.34], [-3.16, 9.43, 24.56], [-3.16, 6.84, 24.62], [1.05, 1.68, 2.45], [1.05, 4.27, 2.51], [3.15, 3.46, 3.74], [3.15, 0.88, 3.74], [1.03, 2.58, 4.92], [1.03, 5.16, 4.92], [3.14, 1.75, 6.16], [3.14, 4.34, 6.17], [1.02, 0.86, 7.35], [1.03, 3.44, 7.36], [3.14, 0.04, 8.59], [3.13, 2.62, 8.61], [1.03, 4.31, 9.78], [1.0, 1.72, 9.8], [3.15, 0.96, 10.98], [3.14, 3.49, 11.09], [1.01, 2.64, 12.15], [0.65, -0.01, 11.99], [3.17, 4.26, 13.54], [3.29, 1.7, 13.59], [1.19, 0.03, 14.69], [1.07, 2.6, 14.91], [3.2, 3.46, 15.99], [3.23, 0.87, 16.1], [1.1, 1.69, 17.25], [1.09, 4.28, 17.29], [3.19, 2.58, 18.46], [3.2, -0.01, 18.49], [1.08, 3.42, 19.71], [1.08, 0.84, 19.7], [3.18, 4.31, 20.91], [3.19, 1.73, 20.91], [1.07, 5.16, 22.15], [1.07, 2.56, 22.15], [3.17, 0.87, 23.33], [3.18, 3.45, 23.34], [1.06, 4.26, 24.56], [1.06, 1.68, 24.62], [1.05, 6.85, 2.45], [1.05, 9.44, 2.51], [3.15, 8.63, 3.73], [3.15, 6.05, 3.74], [1.04, 7.74, 4.89], [1.03, 10.34, 4.92], [3.14, 6.92, 6.16], [3.14, 9.51, 6.15], [1.03, 6.02, 7.36], [1.02, 8.6, 7.31], [3.13, 5.2, 8.6], [3.1, 7.8, 8.59], [1.06, 9.44, 9.65], [1.02, 6.89, 9.79], [3.13, 6.09, 11.03], [3.09, 8.73, 11.17], [1.05, 7.69, 12.2], [1.04, 5.18, 12.28], [3.46, 9.23, 13.7], [3.18, 6.8, 13.55], [1.07, 5.19, 14.81], [1.11, 7.76, 14.92], [3.22, 8.61, 16.06], [3.2, 6.04, 16.07], [1.1, 6.88, 17.3], [1.11, 9.47, 17.25], [3.21, 7.74, 18.49], [3.2, 5.16, 18.48], [1.08, 8.6, 19.7], [1.09, 6.01, 19.72], [3.19, 9.48, 20.91], [3.19, 6.89, 20.92], [1.07, 10.32, 22.14], [1.07, 7.73, 22.15], [3.17, 6.04, 23.33], [3.18, 8.61, 23.34], [1.06, 9.43, 24.55], [1.06, 6.84, 24.62], [5.26, 6.85, 2.45], [5.27, 9.44, 2.51], [7.37, 8.62, 3.73], [7.37, 6.05, 3.74], [5.25, 7.75, 4.92], [5.26, 10.34, 4.92], [7.35, 6.92, 6.16], [7.36, 9.5, 6.16], [5.24, 6.03, 7.35], [5.24, 8.62, 7.36], [7.34, 5.19, 8.58], [7.34, 7.79, 8.59], [5.22, 9.51, 9.79], [5.16, 6.95, 9.76], [7.17, 6.21, 10.89], [7.34, 8.71, 11.06], [5.26, 7.78, 12.17], [5.26, 5.22, 12.26], [7.38, 9.39, 13.54], [7.4, 6.82, 13.5], [5.29, 5.19, 14.82], [5.35, 7.72, 14.92], [7.42, 8.64, 16.01], [7.43, 6.05, 16.02], [5.32, 6.86, 17.29], [5.32, 9.45, 17.3], [7.43, 7.75, 18.46], [7.42, 5.16, 18.47], [5.31, 8.59, 19.72], [5.3, 6.0, 19.72], [7.41, 9.48, 20.91], [7.41, 6.9, 20.91], [5.29, 10.32, 22.15], [5.29, 7.73, 22.16], [7.39, 6.04, 23.33], [7.39, 8.61, 23.34], [5.28, 9.43, 24.56], [5.28, 6.84, 24.62], [2.23, 0.28, 12.9]]}, "run_times": ["search for forms and paths on the learned potential PET-MAD (177 atoms): 2,405 s on 16 vCPUs (AMD EPYC).", "r²SCAN relaxations of forms, paths and saddles in the DFT code, 14 runs (129 to 177 atoms): 161 to 1,277 s each on 8 vCPUs (AMD EPYC, Intel Xeon).", "search for forms and paths on the learned potential PET-MAD, 8 runs (129 to 177 atoms): 2 to 668 s each on 8 vCPUs (AMD EPYC, Intel Xeon).", "r²SCAN single point, with a search for lower electronic states, in the DFT code, 13 runs (129 to 177 atoms): 39 to 169 s each on one H100.", "PBEsol stresses of the perfect crystal, for its lattice, in the DFT code (2 atoms): 5 s on 16 vCPUs (AMD EPYC).", "PBEsol single point, with a search for lower electronic states, in the DFT code, 8 runs (128 to 177 atoms): 20 to 25 s each on one H100.", "RPBE stresses of the perfect crystal, for its lattice, in the DFT code (2 atoms): 5 s on 16 vCPUs (AMD EPYC).", "RPBE single point, with a search for lower electronic states, in the DFT code, 7 runs (129 to 177 atoms): 24 to 42 s each on one H100.", "r²SCAN single point, with a search for lower electronic states, in the DFT code, 2 runs (128 to 176 atoms): 28 to 91 s each on one H200.", "RPBE single point, with a search for lower electronic states, in the DFT code (128 atoms): 21 s on one H200."]}